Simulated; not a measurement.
{"formula": "YWGe3", "space_group": "P6_3/mmc", "property": "core-level binding energy in X-ray photoemission", "of": {"line": "Y 3d5/2"}, "method": {"name": "HSE06 without the valence electrons' spin–orbit coupling, with a core electron lifted to the Fermi level on one atom in a supercell of 40 atoms, and the valence electrons relaxed (ΔSCF)", "program": "dft", "known_error": "In our tests without moments, this calculation in HSE06 put 15 measured lines of elements past Ti too low by 0.4 to 2.8 eV, so only differences between one element's crystals should be set against measurements."}, "notes": ["The energies are the calculation's own, with no measured line to set their scale. In the supercell, the DFT code's search for a lower state of the electrons was off. Satellites, vibrations and surfaces are left out."], "values": {"binding_energy_from_the_fermi_level_eV": 156.51, "counted_from": "the Fermi level"}, "structure": {"cell": {"a": 6.229, "c": 5.626}, "sites": [["Y", "2c", "1/3", "2/3", 0.25], ["W", "2a", 0, 0, 0], ["Ge", "6h", 0.7997, 0.5994, 0.25]], "relaxed_in": "r²SCAN", "starting_structure": "a guess, made by putting other elements into a known structure and scaling its cell"}, "ground_state": {"method": "r²SCAN", "program": "dft", "energy_above_hull_meV_per_atom": 181, "magnetic_order": "none"}, "notes_on_the_results": {"notes": ["The same calculation in plain r²SCAN gives 157.78 eV. Part of that difference is the core's own, and alike in all of the element's crystals."]}, "run_times": {"this_property": ["HSE06 single point (10 atoms, 128 k-points): 54 s on 16 vCPUs (Intel Xeon).", "HSE06 ΔSCF core-level binding energy from a ground state and a spin-polarised core-hole run (40 atoms, 32 k-points): 31 min on 32 vCPUs (Intel Xeon).", "r²SCAN single point (10 atoms, 128 k-points): 11 s on 4 vCPUs (Intel Xeon).", "r²SCAN ΔSCF core-level binding energy from a ground state and a spin-polarised core-hole run (40 atoms, 32 k-points): 2.5 min on 16 vCPUs (Intel Xeon).", "Together these used 18 vCPU-hours."]}}